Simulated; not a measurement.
{"series": "Adsorption of single atoms on Cu(100), with half a layer of Cl in fourfold hollows (c(2×2))", "what_changes": "the element", "about": "These values are gathered from the members' own records, and the series may have further members that aren't given here. A pair of members is compared in the methods that have both. The methods disagree on it if two put it in opposite orders, each by more than any stated margin, and it's otherwise too close to tell if one is within that margin. Signs are counted likewise. A percentage is null where the mean size is within the margin. Agreement between methods doesn't show that they're right.", "quantities": [{"quantity": "adsorption energy, in eV", "methods_and_checks": ["Plane-wave PAW DFT, with one adsorbate in a periodic slab's cell. A learned potential proposed the poses, r²SCAN+rVV10 relaxed the best, and the other functionals took its lowest structure, which they relaxed again on metals and left as it was elsewhere, so another form may be lower in them. Each value is for the lowest structure found in which the adsorbate stays whole, counted from the clean slab and the free adsorbate, and is negative for binding. A member that reacted in every start, or in effect in its lowest structure, is missing. Reactions weren't searched for and no barrier was calculated, so a member with no remark on a lower product may be only metastable too. Members can also differ in their cell, as each one's coverage shows, and unlike surfaces in their slab's thickness and in how fully they're ended."], "members": [{"member": "H", "note": "1.0 per nm²; H bonded to the surface's Cu at 1.81 Å, reaching below the outermost atoms; its class is unchecked against measurements", "r²SCAN+rVV10": -2.33, "rev-vdW-DF2": -2.31, "vdW-DF2": -2.0, "RPBE": -2.05}, {"member": "N", "note": "1.0 per nm²; N bonded to the surface's Cu at 1.89 Å, reaching below the outermost atoms; its class is unchecked against measurements", "r²SCAN+rVV10": -2.95, "rev-vdW-DF2": -3.32, "vdW-DF2": -3.07, "RPBE": -2.84}, {"member": "O", "note": "1.0 per nm²; O bonded to the surface's Cu at 1.94 Å, reaching below the outermost atoms; its class is unchecked against measurements", "r²SCAN+rVV10": -3.9, "rev-vdW-DF2": -4.04, "vdW-DF2": -3.84, "RPBE": -3.39}, {"member": "F", "note": "1.0 per nm²; F bonded to the surface's Cu at 2.10 Å, reaching below the outermost atoms; its class is unchecked against measurements", "r²SCAN+rVV10": -3.18, "rev-vdW-DF2": -3.27, "vdW-DF2": -3.23, "RPBE": -2.73}, {"member": "Cl", "note": "1.0 per nm²; Cl bonded to the surface's Cu at 2.35 Å; its class is unchecked against measurements", "r²SCAN+rVV10": -1.71, "rev-vdW-DF2": -1.82, "vdW-DF2": -1.65, "RPBE": -1.29}], "agreement": {"margin": 0.05, "all methods": {"on_each_member's_sign": {"agree": 5, "disagree": 0}, "on_each_pair's_order": {"agree": 9, "disagree": 1}}, "rev-vdW-DF2 against r²SCAN+rVV10": {"on_each_member's_sign": {"agree": 5, "disagree": 0}, "on_each_pair's_order": {"agree": 9, "disagree": 0, "too_close_to_tell": 1}, "mean_difference": -0.138, "mean_absolute_difference_as_percent_of_the_mean_size": 5.2, "mean_absolute_difference_in_changes_between_members_as_percent_of_their_mean_size": 15.9}, "vdW-DF2 against r²SCAN+rVV10": {"on_each_member's_sign": {"agree": 5, "disagree": 0}, "on_each_pair's_order": {"agree": 10, "disagree": 0}, "mean_difference": 0.056, "mean_absolute_difference_as_percent_of_the_mean_size": 4.4, "mean_absolute_difference_in_changes_between_members_as_percent_of_their_mean_size": 19.3}, "RPBE against r²SCAN+rVV10": {"on_each_member's_sign": {"agree": 5, "disagree": 0}, "on_each_pair's_order": {"agree": 9, "disagree": 1}, "mean_difference": 0.354, "mean_absolute_difference_as_percent_of_the_mean_size": 12.6, "mean_absolute_difference_in_changes_between_members_as_percent_of_their_mean_size": 18.5}}}]}